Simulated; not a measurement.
{"material": "Imma Zn₂SnO₄(101) [spinel (111)] on I-42d MgSiAs₂(100)", "family": "junctions of semiconductors and insulators", "design": {"substrate": "MgSiAs2", "film": "Zn2SnO4", "fit": 1}, "method": "One abrupt interface between two stoichiometric slabs in vacuum, at 0 K, with the film strained to the substrate. Indices are on the axes of each space group's standard setting. Each crystal was relaxed beforehand in r²SCAN+rVV10 in VASP. The learned potential PET-MAD ranked its faces and endings, and with D3 chose the arrangement, and but for magnetic metals and some other magnets set the film's thinning and inner displacements and each slab's far face, which DFT holds as they are. r²SCAN+rVV10 in our DFT code (PAW, 480 eV, dipole correction) relaxed up to 6 Å on each side of the interface, and the same atoms of each slab alone, for up to three pairs of endings. The values are those of the pair with the highest work of separation less the cost of its two cuts, which is the potential's less what the bare slabs gain in DFT. That pair's bare film is then compared, by its shape, with a table, made once beforehand, of the substrates that this library's calculations relaxed for the same cut of its face. Here the most like of them lies clearly above the lowest in a cell that tiles this one, of those with no more paired anions. So the film is also started from that lowest slab, strained to fit, and relaxed and run in the same way as the search's. It ends 0.10 J/m² lower, so the work of separation, the film's bare levels and the dipole are that film's. The field that carries the film's band edges to the interface in the joined cell is still fitted with the search's own film. Band edges are those of the unstrained bulk crystals in HSE06, plus any spin–orbit shift, lined up by the atoms' potentials in each slab's middle, and followed to the interface along any field there. The spin–orbit shifts of MgSiAs₂ and Zn₂SnO₄ are from r²SCAN in VASP.", "check_against_measurements": {"summary": "The valence offsets were compared with published measurements on 103 pairs, whatever face was measured, and the conduction offsets on 40, many of them derived from measured gaps. They were 0.91 and 0.93 eV off (root mean square). Half of the valence offsets were within 0.38 eV, but 19 missed by over 1 eV, and the worst by 3.9 eV. Sorted afterwards, those with a face that is said to be made neutral by a partly filled plane, or with a warning of a field, did no better than predicting no change, and those with a gap of over 6 eV were about 1.2 eV off. The work and the dipole are unchecked. About a fifth of the library was added after this comparison: most of its magnets, ordered alloys and semimetals, every crystal of over 24 atoms, and those with Pr, Nd or a noble gas.", "properties": {"valence offset": {"bar": "missed, with a mean error in a change of 0.92 eV, against a bar of 0.35 and 1.76 for predicting no change", "least_change_taken_as_resolved": "0.95 eV"}, "conduction offset": {"bar": "missed, with a mean error in a change of 0.70 eV, against a bar of 0.35 and 1.42 for predicting no change", "least_change_taken_as_resolved": "0.95 eV"}}}, "known_limit": "Our DFT code often warns that a k-mesh, which is shifted off Γ, lacks the crystal's symmetry. For 107 bulk crystals with that warning, the HSE06 gaps were within 0.1 eV of VASP's. Its effect on the slabs is untested.", "warnings": ["Zn₂SnO₄ is a small ordered cell, which stands for a crystal whose mixed atoms are usually disordered. Its gap and band edges may differ from a random one's by a few tenths of an eV.", "Nothing tests how far the two crystals would react in time, or whether this interface could be grown. Other faces, endings or oxygen contents can give very different values."], "caution": "Some of these results are doubtful; see the notes after them.", "substrate": {"formula": "MgSiAs2", "space_group": "I-42d", "lattice_lengths_A": [5.901, 5.901, 10.67], "face": "(100)", "cells_in_the_ending": 1, "outer_planes_before_relaxing": "MgSi, As₃ at 1.4 Å, As at 1.7 Å, Mg₂Si₂ at 3.0 Å (the cut goes through a plane of Mg₂Si₂, and leaves it partly filled, with MgSi)", "on_the_relaxed_bare_face": "each element's outermost atom lies at a depth of 0.0 Å for Mg, 0.3 Å for As and 1.0 Å for Si", "hse06_gap_eV": 1.76, "r2scan_rvv10_gap_without_spin_orbit_coupling_eV": 1.47, "spin_orbit_coupling_included": true, "bare_ionisation_energy_eV": 5.32, "bare_electron_affinity_eV": 3.56}, "film": {"formula": "Zn2SnO4", "space_group": "Imma", "lattice_lengths_A": [5.984, 6.236, 8.66], "face": "(101)", "cells_in_the_ending": 2, "outer_planes_before_relaxing": "Zn, Zn₂ at 0.7 Å, O₈ at 1.3 Å, Zn₂Sn₄ at 2.5 Å", "on_the_relaxed_bare_face": "each element's outermost atom lies at a depth of 0.0 Å for Zn, 0.5 Å for O and 1.7 Å for Sn", "note": "The lattice lengths are the unstrained crystal's, and the bare levels the strained film's.", "hse06_gap_eV": 2.82, "r2scan_rvv10_gap_without_spin_orbit_coupling_eV": 1.53, "spin_orbit_coupling_included": true, "bare_ionisation_energy_eV": 6.89, "bare_electron_affinity_eV": 4.08}, "fit": "2 cells of Zn₂SnO₄(101) on 1 of MgSiAs₂(100), with [1-1-1] along [010], in 63.0 Å² and 204 atoms; the film is strained by −0.2% and −3.9% in the plane and +1.8% along its normal", "values": {"valence_offset_eV": -2.59, "conduction_offset_eV": -1.53, "work_of_separation_J_per_m2": 2.13, "shortest_distance_across_A": 1.7, "interface_dipole_eV": -1.02, "alignment": "staggered (type II), with the lower conduction edge in Zn₂SnO₄ and the higher valence edge in MgSiAs₂"}, "standard_errors": {"valence_offset_eV": 0.2, "conduction_offset_eV": 0.2, "interface_dipole_eV": 0.2}, "definitions": {"valence_offset_eV": "The film's valence edge less the substrate's.", "conduction_offset_eV": "The film's conduction edge less the substrate's.", "work_of_separation_J_per_m2": "The energy to part the interface into two relaxed slabs, with the film still strained.", "shortest_distance_across_A": "The shortest distance between an atom of the substrate and one of the film.", "interface_dipole_eV": "How far joining raises the film's levels against the substrate's, from where a common vacuum level puts them.", "standard_errors": "Rough allowances for tied endings, a field in a slab, charge in r²SCAN's bands or a semimetal's gap on the k-mesh. They aren't statistical, and leave out the method's own error."}, "search": ["the learned potential PET-MAD, with D3's dispersion, relaxed 64 placings of 2 pairs of endings, and has a work of separation of 2.29 J/m² for this one, against its own bare slabs", "MgSiAs₂ ends, before relaxing and in one cell of its face, in MgSi, As₃ at 1.4 Å, As at 1.7 Å, Mg₂Si₂ at 3.0 Å (the cut goes through a plane of Mg₂Si₂, and leaves it partly filled, with MgSi)", "Zn₂SnO₄(101) is made neutral by a partly filled outer plane, and ends, before relaxing and in 2 cells of its face, in Zn, Zn₂ at 0.7 Å, O₈ at 1.3 Å, Zn₂Sn₄ at 2.5 Å", "Zn₂SnO₄'s indices are on its ordered cell's axes, and its (101) is the (111) face of its parent spinel"], "other_endings": null, "bonding": "shortest distance across 1.70 Å (O–Si, the film's atom first); contacts within 1.17 times their covalent radii and 0.7 Å of both atoms' shortest: O–Si 3.2 per nm² at 1.70–1.71 Å, O–Mg 1.6 per nm² at 1.97 Å, Zn–As 6.4 per nm² at 2.30–2.82 Å", "structure": {"cell_A": [[5.901, 0.0, 0.0], [0.0, 10.67, 0.0], [0.0, 0.0, 64.0]], "symbols": "Mg Si As As As As Mg Mg Si Si As As As As Mg Mg Si Si As As As As Mg Mg Si Si As As As As Mg Mg Si Si As As As As Mg Mg Si Si As As As As Mg Mg Si Si As As As As Mg Mg Si Si As As As As Mg Si Zn Zn Zn O O O O O O O O Zn Sn Sn Zn Sn Sn O O O O O O O O Zn Zn Zn Zn Zn Zn O O O O O O O O Zn Sn Sn Zn Sn Sn O O O O O O O O Zn Zn Zn Zn Zn Zn O O O O O O O O Zn Sn Sn Zn Sn Sn O O O O O O O O Zn Zn Zn Zn Zn Zn O O O O O O O O Zn Sn Sn Zn Sn Sn O O O O O O O O Zn Zn Zn Zn Zn Zn O O O O O O O O Zn Sn Sn Zn Sn Sn O O O O O O O O Zn Zn Zn", "substrate_atoms": 64, "positions_from_the_learned_potential_A": [[0.41, 10.38, 9.28], [5.18, 6.38, 7.68], [5.11, 4.64, 9.17], [0.96, 6.45, 9.39], [2.06, 1.56, 9.16], [4.19, 9.03, 9.46], [3.01, 5.28, 10.71], [0.19, 2.61, 10.71], [2.95, 0.05, 10.71], [5.77, 7.96, 10.9], [1.45, 9.34, 12.02], [4.25, 1.35, 12.24], [4.56, 6.62, 12.35], [1.49, 4.01, 12.47], [0.0, 0.0, 13.75], [2.95, 8.0, 13.75], [0.0, 5.33, 13.75], [2.95, 2.67, 13.75], [4.43, 4.0, 15.01], [1.26, 6.67, 15.22], [1.69, 1.33, 15.22], [4.43, 9.34, 15.44], [2.95, 5.33, 16.7], [0.0, 2.67, 16.7], [2.95, 0.0, 16.7], [0.0, 8.0, 16.7], [1.48, 9.34, 17.96], [4.21, 1.33, 18.17], [4.64, 6.67, 18.17], [1.48, 4.0, 18.39], [0.0, 0.0, 19.65], [2.95, 8.0, 19.65], [0.0, 5.33, 19.65], [2.95, 2.67, 19.65], [4.43, 4.0, 20.91], [1.26, 6.67, 21.12], [1.69, 1.33, 21.12], [4.43, 9.34, 21.34], [2.95, 5.33, 22.6], [0.0, 2.67, 22.6], [2.95, 0.0, 22.6], [0.0, 8.0, 22.6], [1.48, 9.34, 23.86], [4.21, 1.33, 24.07], [4.64, 6.67, 24.07], [1.48, 4.0, 24.29], [0.0, 0.0, 25.55], [2.95, 8.0, 25.55], [0.0, 5.33, 25.55], [2.95, 2.67, 25.55], [4.47, 3.93, 26.83], [1.28, 6.64, 27.03], [1.62, 1.42, 27.04], [4.36, 9.41, 27.11], [2.87, 5.1, 28.51], [5.82, 2.57, 28.76], [2.87, 0.02, 28.43], [5.8, 8.05, 28.36], [1.3, 9.43, 29.67], [4.24, 0.82, 30.18], [4.51, 6.76, 29.74], [1.66, 3.74, 30.34], [3.46, 8.78, 30.93], [2.65, 1.97, 31.51], [0.71, 10.23, 56.32], [3.54, 1.54, 55.47], [0.51, 6.76, 55.51], [3.51, 3.32, 55.26], [1.96, 0.5, 55.33], [0.48, 8.65, 55.37], [4.85, 5.85, 55.26], [5.1, 0.42, 55.38], [2.07, 5.81, 55.26], [0.59, 3.11, 55.18], [3.45, 8.54, 55.13], [2.01, 9.35, 53.94], [4.9, 9.4, 54.06], [0.56, 1.46, 54.05], [5.0, 4.14, 54.26], [2.04, 4.09, 54.15], [3.48, 6.73, 54.14], [0.5, 10.33, 52.98], [3.44, 5.03, 52.93], [1.97, 2.35, 52.89], [4.92, 7.7, 52.9], [3.5, 10.2, 52.85], [5.04, 2.29, 52.9], [0.54, 4.8, 52.9], [2.09, 7.64, 52.88], [3.52, 1.37, 52.2], [0.57, 6.61, 52.24], [3.45, 8.47, 51.58], [0.46, 3.21, 51.62], [0.36, 10.36, 50.92], [3.31, 5.03, 50.92], [0.4, 1.54, 50.27], [4.74, 9.36, 50.25], [3.35, 6.88, 50.27], [1.79, 4.02, 50.25], [1.95, 9.35, 50.26], [4.9, 4.01, 50.26], [3.41, 1.36, 50.25], [0.46, 6.69, 50.25], [4.84, 7.63, 49.08], [1.89, 7.63, 49.08], [3.37, 10.3, 49.08], [1.89, 2.3, 49.08], [4.84, 2.3, 49.08], [0.42, 4.96, 49.08], [3.33, 8.57, 47.91], [0.38, 3.24, 47.91], [4.78, 0.58, 47.9], [1.83, 5.91, 47.9], [0.43, 8.39, 47.88], [2.0, 0.57, 47.9], [3.38, 3.05, 47.88], [4.95, 5.9, 47.9], [0.47, 10.24, 47.24], [3.42, 4.9, 47.24], [0.37, 6.77, 46.57], [3.32, 1.43, 46.57], [3.22, 8.64, 45.91], [0.27, 3.3, 45.91], [3.26, 10.49, 45.26], [1.7, 7.63, 45.24], [0.31, 5.15, 45.26], [4.65, 2.3, 45.24], [4.81, 7.62, 45.25], [1.86, 2.29, 45.25], [0.37, 10.3, 45.24], [3.32, 4.97, 45.24], [1.8, 5.91, 44.06], [4.75, 5.91, 44.07], [0.33, 8.57, 44.07], [4.75, 0.57, 44.06], [1.8, 0.57, 44.07], [3.28, 3.24, 44.07], [0.29, 6.85, 42.9], [3.24, 1.51, 42.9], [1.74, 9.52, 42.89], [4.69, 4.19, 42.89], [3.29, 6.66, 42.87], [4.86, 9.51, 42.89], [0.34, 1.33, 42.87], [1.91, 4.18, 42.89], [3.33, 8.51, 42.23], [0.38, 3.18, 42.23], [3.23, 5.04, 41.56], [0.28, 10.38, 41.56], [0.18, 6.91, 40.89], [3.13, 1.58, 40.89], [0.23, 8.76, 40.25], [4.56, 5.91, 40.23], [3.18, 3.43, 40.25], [1.61, 0.57, 40.23], [1.77, 5.9, 40.24], [4.72, 0.56, 40.24], [3.23, 8.58, 40.22], [0.28, 3.24, 40.22], [4.66, 4.18, 39.05], [1.71, 4.18, 39.06], [3.19, 6.85, 39.06], [1.71, 9.52, 39.05], [4.66, 9.52, 39.06], [0.24, 1.52, 39.06], [3.15, 5.12, 37.89], [0.2, 10.46, 37.89], [4.6, 7.8, 37.88], [1.65, 2.47, 37.88], [0.25, 4.94, 37.86], [1.82, 7.79, 37.88], [3.2, 10.27, 37.86], [4.77, 2.45, 37.88], [0.28, 6.78, 37.24], [3.23, 1.45, 37.27], [0.16, 3.33, 36.6], [3.13, 8.64, 36.55], [3.09, 5.2, 35.92], [0.07, 10.44, 35.91], [3.01, 7.03, 35.21], [1.54, 4.25, 35.3], [0.25, 1.63, 35.38], [4.45, 9.43, 35.23], [4.58, 4.05, 35.23], [1.64, 9.55, 35.06], [0.13, 6.82, 35.18], [3.19, 1.45, 35.16], [1.74, 2.53, 34.33], [4.76, 2.28, 34.07], [0.09, 5.04, 34.08], [4.53, 7.71, 34.05], [1.56, 7.77, 34.0], [3.16, 10.41, 33.97], [0.29, 3.28, 33.09], [3.05, 8.69, 32.85], [1.45, 6.05, 32.83], [4.79, 0.52, 33.05], [3.26, 2.94, 32.76], [4.53, 5.86, 32.9], [0.1, 8.43, 32.72], [1.89, 0.77, 32.47], [2.98, 4.95, 32.1], [0.26, 10.27, 31.9], [0.0, 6.66, 31.56]], "relaxed_positions_A": [[0.41, 10.38, 9.28], [5.18, 6.38, 7.68], [5.11, 4.64, 9.17], [0.96, 6.45, 9.39], [2.06, 1.56, 9.16], [4.19, 9.03, 9.46], [3.01, 5.28, 10.71], [0.19, 2.61, 10.71], [2.95, 0.05, 10.71], [5.77, 7.96, 10.9], [1.45, 9.34, 12.02], [4.25, 1.35, 12.24], [4.56, 6.62, 12.35], [1.49, 4.01, 12.47], [0.0, 0.0, 13.75], [2.95, 8.0, 13.75], [0.0, 5.33, 13.75], [2.95, 2.67, 13.75], [4.43, 4.0, 15.01], [1.26, 6.67, 15.22], [1.69, 1.33, 15.22], [4.43, 9.34, 15.44], [2.95, 5.33, 16.7], [0.0, 2.67, 16.7], [2.95, 0.0, 16.7], [0.0, 8.0, 16.7], [1.48, 9.34, 17.96], [4.21, 1.33, 18.17], [4.64, 6.67, 18.17], [1.48, 4.0, 18.39], [0.0, 0.0, 19.65], [2.95, 8.0, 19.65], [0.0, 5.33, 19.65], [2.95, 2.67, 19.65], [4.43, 4.0, 20.91], [1.26, 6.67, 21.12], [1.69, 1.33, 21.12], [4.43, 9.34, 21.34], [2.95, 5.33, 22.6], [0.0, 2.67, 22.6], [2.95, 0.0, 22.6], [0.0, 8.0, 22.6], [1.48, 9.34, 23.86], [4.21, 1.33, 24.07], [4.64, 6.67, 24.07], [1.48, 4.0, 24.29], [0.0, 0.0, 25.55], [2.95, 8.0, 25.55], [0.0, 5.33, 25.55], [2.95, 2.67, 25.55], [4.47, 3.94, 26.84], [1.28, 6.64, 27.04], [1.63, 1.41, 27.05], [4.35, 9.41, 27.13], [2.85, 5.08, 28.52], [5.83, 2.58, 28.73], [2.87, -0.0, 28.45], [5.79, 8.04, 28.36], [1.3, 9.41, 29.69], [4.23, 0.84, 30.19], [4.51, 6.74, 29.76], [1.61, 3.75, 30.4], [3.46, 8.77, 30.93], [2.65, 1.98, 31.53], [0.72, 10.24, 56.33], [3.55, 1.54, 55.48], [0.52, 6.76, 55.52], [3.52, 3.33, 55.27], [1.97, 0.51, 55.34], [0.49, 8.66, 55.39], [4.86, 5.86, 55.28], [5.11, 0.43, 55.39], [2.07, 5.82, 55.27], [0.6, 3.11, 55.2], [3.46, 8.55, 55.14], [2.02, 9.35, 53.95], [4.91, 9.4, 54.08], [0.56, 1.47, 54.07], [5.01, 4.14, 54.28], [2.05, 4.1, 54.16], [3.49, 6.74, 54.16], [0.51, 10.34, 53.0], [3.45, 5.03, 52.94], [1.98, 2.35, 52.9], [4.93, 7.7, 52.91], [3.51, 10.21, 52.86], [5.05, 2.3, 52.91], [0.55, 4.8, 52.91], [2.1, 7.65, 52.89], [3.53, 1.38, 52.21], [0.58, 6.62, 52.25], [3.46, 8.47, 51.59], [0.47, 3.22, 51.63], [0.37, 10.37, 50.93], [3.32, 5.03, 50.93], [0.41, 1.55, 50.28], [4.75, 9.36, 50.26], [3.36, 6.88, 50.28], [1.8, 4.03, 50.26], [1.96, 9.35, 50.27], [4.91, 4.02, 50.27], [3.41, 1.36, 50.26], [0.46, 6.7, 50.26], [4.85, 7.64, 49.09], [1.9, 7.64, 49.09], [3.38, 10.3, 49.09], [1.9, 2.3, 49.09], [4.85, 2.3, 49.09], [0.43, 4.97, 49.09], [3.34, 8.58, 47.92], [0.39, 3.24, 47.92], [4.79, 0.59, 47.91], [1.84, 5.92, 47.91], [0.44, 8.39, 47.89], [2.0, 0.57, 47.91], [3.39, 3.06, 47.89], [4.96, 5.91, 47.91], [0.48, 10.24, 47.25], [3.43, 4.91, 47.25], [0.38, 6.77, 46.58], [3.33, 1.44, 46.58], [3.23, 8.64, 45.92], [0.28, 3.31, 45.92], [3.27, 10.49, 45.27], [1.71, 7.64, 45.25], [0.32, 5.16, 45.27], [4.66, 2.31, 45.25], [4.82, 7.63, 45.26], [1.87, 2.29, 45.26], [0.37, 10.31, 45.25], [3.33, 4.97, 45.25], [1.81, 5.91, 44.08], [4.76, 5.91, 44.08], [0.34, 8.58, 44.08], [4.76, 0.58, 44.08], [1.81, 0.58, 44.08], [3.29, 3.25, 44.08], [0.3, 6.85, 42.91], [3.25, 1.52, 42.91], [1.75, 9.53, 42.9], [4.7, 4.2, 42.9], [3.3, 6.67, 42.88], [4.87, 9.52, 42.9], [0.35, 1.33, 42.88], [1.92, 4.18, 42.9], [3.34, 8.52, 42.24], [0.39, 3.18, 42.24], [3.24, 5.05, 41.57], [0.29, 10.38, 41.57], [0.19, 6.92, 40.91], [3.14, 1.58, 40.91], [0.23, 8.77, 40.26], [4.57, 5.92, 40.24], [3.18, 3.43, 40.26], [1.62, 0.58, 40.24], [1.78, 5.91, 40.25], [4.73, 0.57, 40.25], [3.24, 8.58, 40.24], [0.29, 3.25, 40.24], [4.67, 4.19, 39.07], [1.72, 4.19, 39.07], [3.2, 6.86, 39.07], [1.72, 9.52, 39.07], [4.67, 9.52, 39.07], [0.25, 1.52, 39.07], [3.16, 5.13, 37.9], [0.21, 10.46, 37.9], [4.61, 7.81, 37.89], [1.66, 2.47, 37.89], [0.26, 4.94, 37.87], [1.83, 7.79, 37.89], [3.21, 10.28, 37.87], [4.78, 2.46, 37.89], [0.29, 6.79, 37.22], [3.24, 1.46, 37.24], [0.17, 3.33, 36.6], [3.13, 8.65, 36.55], [3.11, 5.2, 35.91], [0.09, 10.44, 35.9], [3.02, 7.04, 35.22], [1.55, 4.25, 35.31], [0.27, 1.64, 35.4], [4.45, 9.44, 35.25], [4.6, 4.06, 35.25], [1.66, 9.55, 35.08], [0.14, 6.82, 35.2], [3.2, 1.45, 35.17], [1.76, 2.53, 34.32], [4.78, 2.28, 34.07], [0.11, 5.04, 34.09], [4.54, 7.71, 34.05], [1.56, 7.78, 34.0], [3.18, 10.42, 33.98], [0.3, 3.27, 33.11], [3.05, 8.7, 32.86], [1.48, 6.06, 32.85], [4.81, 0.52, 33.08], [3.28, 2.95, 32.78], [4.55, 5.86, 32.92], [0.1, 8.43, 32.74], [1.9, 0.79, 32.51], [3.01, 4.97, 32.08], [0.24, 10.28, 31.86], [0.02, 6.65, 31.56]], "largest_force_eV_per_A": 0.026}, "notes_on_the_results": {"warnings": ["MgSiAs₂'s bare levels, and so the dipole, are those of its partly filled plane, and may be far from a real surface's. So may the line-up, where the crystals hardly bond.", "The slab of Zn₂SnO₄ carries a field, by which its levels are put 0.38 eV lower at the interface than in its middle. The values are less sure for that.", "Zn₂SnO₄'s bare levels, and so the dipole, are those of its partly filled plane, and may be far from a real surface's. So may the line-up, where the crystals hardly bond.", "In r²SCAN's narrower gaps the two crystals' bands overlap, so charge that passes between them may make the offsets too small.", "Alone, the slab of MgSiAs₂ has rearranged, moving an atom of Si by 2.0 Å. Its bare levels are that slab's, and the work is measured against it.", "Alone, the slab of Zn₂SnO₄ has rearranged, moving an atom of Zn by 1.8 Å. Its bare levels are that slab's, and the work is measured against it.", "The joined cell is the search's own, and wasn't started again from the lower bare film, so it may not be the lowest. A lower one would have a higher work, and could have another line-up and dipole.", "The comparison with measurements had each search's own bare slabs and joined cell, so it doesn't test a work that is found this way."], "why_null": "Values of other_endings that aren't known to be sound are left out."}, "run_times": ["structure search with the learned potential PET-MAD and D3 (204 atoms): 878 s on 16 vCPUs (AMD EPYC).", "r²SCAN+rVV10 potentials and edges of a bulk crystal in our DFT code, 2 runs (8 to 14 atoms): 10 to 14 s each on 16 vCPUs (AMD EPYC, Intel Xeon).", "HSE06 band edges of a bulk crystal in our DFT code, 2 runs (8 to 14 atoms): 15 to 16 s each on 16 vCPUs (AMD EPYC).", "r²SCAN+rVV10 relaxation of a slab in our DFT code, 5 runs (64 to 204 atoms): 69 to 1,953 s each on 16 vCPUs (Intel Xeon).", "r²SCAN+rVV10 single point of a slab in our DFT code, 5 runs (64 to 204 atoms): 50 to 543 s each on 16 vCPUs (Intel Xeon).", "r²SCAN+rVV10 relaxation of the film that starts from the table's slab in our DFT code (140 atoms): 744 s on 16 vCPUs (Intel Xeon).", "r²SCAN+rVV10 single point of the film that starts from the table's slab in our DFT code (140 atoms): 105 s on 16 vCPUs (Intel Xeon).", "HSE06 band edges of MgSiAs₂, at listed points and over the zone, in our DFT code (8 atoms): 13 s on 16 vCPUs (AMD EPYC).", "HSE06 band edges of Zn₂SnO₄, at listed points and over the zone, in our DFT code (14 atoms): 13 s on 16 vCPUs (Intel Xeon)."]}